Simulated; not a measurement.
{"property": "ideal tensile strength", "host": "TaN", "host_structure": "ε-phase", "load": "tension along [2 -1 -1 0]", "series": ["Ideal strengths of ε-phase TaN", "The ideal strength of ε-phase crystals in tension along [2 -1 -1 0]"], "definition": "The crystal is stretched along [2 -1 -1 0], which is z, with its atoms and the other five stresses relaxed. The x axis is along [0 0 0 1]. The ideal strength is the first peak of the true stress against the engineering strain, along a path that keeps the cell's periodicity and the symmetry that the load leaves. It is an upper bound for a crystal with no defects, and real ones usually fail far below it.", "method": "r²SCAN, PBEsol and RPBE each relaxed the crystal and followed its own path, in VASP 6.6.1 (a patched build), in a cell of 6 atoms with 1,944 k-points and Methfessel–Paxton smearing of 0.2 eV. All values are from plane waves to 600 eV and the PAW datasets Ta_sv_GW and N_GW_new. Stresses were corrected for the basis's Pulay stress. An optimiser of ours relaxed whatever the load's symmetry leaves free, until what was left should change the stress by about 1% or 0.02 GPa, though a point, even the peak, can be some 6% high where the crystal is about to give way. The highest point was then nudged, within that symmetry, and relaxed again more tightly. A fall of under 2% or 0.12 GPa isn't counted as a peak. The peak is the highest calculated point, so its strain can be off by half a step, and its stress can be about 2% low. The runs had no spin, and at the highest stress a start from parallel moments found no lower state. r²SCAN's path was tested near its highest stress, and further back if it was unstable there. The test took the phonons by finite displacements (Phonopy), at the 4 wavevectors of a supercell of 24 atoms with 162 k-points, and long waves in every direction from the elastic constants under that stress. It misses instabilities at other wavevectors, and any that has healed by that strain. Wavevectors are in the conventional cell's reciprocal vectors. There is no spin–orbit coupling, zero-point motion or temperature.", "known_errors": "On the cases calculated so far, the main method missed its check against published measurements, most of them taken from abstracts or at second hand: the limit in tension should be at least the strength of the best whiskers, nanowires and sheets, and was 2.4 times that at the median of 31 axes. But it was over 10% below in 5, mostly fcc metals along [1 1 0], whose measurements are themselves doubtful. Over all, the order was right in 84% of the pairs whose measurements differ by over 30%. In a sample of cases, a finer k-mesh with less smearing moved most peaks by under 1%, but several metals' by up to 7%. Where a curve pauses, the mesh can also decide whether that pause counts as the first peak, and so change the value severalfold. Single points in a second code, our DFT code, on the same structures gave most peak stresses within 2%, and all over 1 GPa within 6%. A metal's first slope is less certain than its peak. ", "peak_stress_GPa": {"r2SCAN": 58.0, "PBEsol": 59.6, "RPBE": 51.2}, "agreement": "The methods span 8.4 GPa, or 15% of their mean size.", "strain_at_the_peak_percent": {"r2SCAN": 20.0, "PBEsol": 20.5, "RPBE": 20.0}, "how_the_path_ends": {"r2SCAN, PBEsol and RPBE": "The stress passes through a smooth peak."}, "earlier_instability": "In r²SCAN no tested phonon or long wave is clearly unstable at a strain of 17.5%, where the stress is 98% of its highest.", "peak_stress_over_modulus_under_this_load_r2SCAN": 0.126, "unstrained_crystal": {"space_group": "P-62m (189)", "conventional_cell_to_which_the_indices_refer": {"r2SCAN": {"a_ang": 5.201, "c_ang": 2.909, "gamma": 120.0}, "PBEsol": {"a_ang": 5.182, "c_ang": 2.896, "gamma": 120.0}, "RPBE": {"a_ang": 5.252, "c_ang": 2.936, "gamma": 120.0}}, "modulus_under_this_load_from_the_elastic_constants_r2SCAN_GPa": 461, "the_same_from_a_parabola_through_the_path's_first_three_points_r2SCAN_GPa": 465, "structure_r2SCAN": {"cell_ang": [[0.0, 0.0, 5.201], [0.0, -4.504, -2.6], [2.909, 0.0, 0.0]], "atoms_ang": ["Ta 0.000 0.000 0.000", "Ta 1.455 -3.003 0.000", "Ta 1.455 -1.501 2.600", "N 0.000 0.000 2.041", "N 0.000 -1.768 -1.020", "N 0.000 -2.737 1.580"]}}, "path_r2SCAN": {"columns": ["strain_percent", "stress_GPa", "energy_meV_per_atom", "volume_change_percent", "strain_along_x_percent", "strain_along_y_percent", "the_Ta–N_bond_that_stretches_most_ang"], "rows": ["0.0 | -0.01 | 0.0 | 0.0 | 0.0 | 0.0 | 2.041", "1.0 | 4.57 | 1.6 | 0.5 | -0.2 | -0.3 | 2.052", "2.5 | 11.2 | 9.9 | 1.3 | -0.4 | -0.8 | 2.069", "5.0 | 21.6 | 38.5 | 2.6 | -0.7 | -1.5 | 2.102", "7.5 | 30.9 | 83.8 | 4.0 | -1.0 | -2.3 | 2.138", "10.0 | 39.3 | 143.8 | 5.4 | -1.3 | -2.9 | 2.181", "12.5 | 46.5 | 216.4 | 6.8 | -1.5 | -3.6 | 2.23", "15.0 | 52.4 | 299.4 | 8.4 | -1.6 | -4.2 | 2.287", "17.5 | 56.7 | 390.3 | 10.0 | -1.8 | -4.7 | 2.364", "19.0 | 57.7 | 447.2 | 11.0 | -1.8 | -5.0 | 2.46", "19.6 | 57.9 | 469.5 | 11.4 | -1.9 | -5.1 | 2.495", "20.0 | 58.0 | 485.6 | 11.7 | -1.9 | -5.1 | 2.521", "20.6 | 56.3 | 509.0 | 12.1 | -1.9 | -5.3 | 2.623", "20.9 | 54.4 | 520.3 | 12.3 | -1.9 | -5.4 | 2.702", "21.2 | 51.0 | 531.4 | 12.5 | -1.9 | -5.5 | 2.812", "22.5 | 23.2 | 518.8 | 13.4 | -1.8 | -5.7 | 4.172"]}, "tests_of_stability_r2SCAN": {"columns": ["strain_percent", "lowest_phonon", "stiffness_of_the_softest_long_wave_GPa"], "rows": ["17.5 | 2.30 THz at q = (0, 0.5, 0) | 55.9"]}, "path_PBEsol_strain_percent_and_stress_GPa": "0.0 0.02; 1.0 4.46; 2.5 10.9; 5.0 21.1; 7.5 30.3; 10.0 38.7; 12.5 45.9; 15.0 52.0; 17.5 56.6; 20.0 59.4; 20.5 59.6; 20.8 59.6; 21.2 59.0; 21.6 56.7", "path_RPBE_strain_percent_and_stress_GPa": "0.0 0.0; 1.0 4.11; 2.5 10.1; 5.0 19.4; 7.5 27.7; 10.0 35.1; 12.5 41.4; 15.0 46.5; 17.5 50.2; 20.0 51.2; 20.6 51.2; 21.2 44.4", "at_the_highest_stress_r2SCAN": {"space_group": "Amm2 (38)", "stresses_xx_yy_zz_yz_xz_xy_GPa_tension_positive": [-0.04, 0.02, 58.0, 0.0, 0.0, 0.0], "bonds_in_the_cell_with_their_lengths_unstrained_and_here_ang": ["1 Ta–N: 2.04 to 2.52", "4 Ta–N: 2.16 to 2.35", "4 Ta–N: 2.16 to 2.23", "2 Ta–N: 2.04 to 2.04", "4 Ta–N: 2.16 to 2.15"], "structure": {"cell_ang": [[0.0, 0.0, 6.241], [0.0, -4.272, -3.121], [2.855, 0.0, 0.0]], "atoms_ang": ["Ta 0.000 0.000 -0.037", "Ta 1.427 -2.811 0.020", "Ta 1.427 -1.462 3.140", "N 0.000 0.000 2.485", "N 0.000 -1.650 -1.243", "N 0.000 -2.622 1.877"]}}, "run_times": ["r²SCAN relaxation of the crystal, in VASP (6 atoms): 400 s on 32 vCPUs (Intel Xeon).", "r²SCAN relaxations along the path, in VASP, 4 runs (6 atoms): 842 to 1,941 s each on 32 vCPUs (AMD EPYC).", "r²SCAN single point at the peak, and a trial of moments, in VASP (6 atoms): 298 s on 32 vCPUs (AMD EPYC).", "r²SCAN phonons and stiffness of the unstrained crystal, in VASP (36 atoms): 3,948 s on 32 vCPUs (Intel Xeon).", "r²SCAN phonons and stiffness of the strained crystal, in VASP (24 atoms): 8,495 s on 32 vCPUs (AMD EPYC).", "PBEsol relaxation of the crystal, in VASP (6 atoms): 101 s on 32 vCPUs (AMD EPYC).", "PBEsol relaxations along the path, in VASP, 3 runs (6 atoms): 1,362 to 1,914 s each on 32 vCPUs (AMD EPYC, Intel Xeon).", "RPBE relaxation of the crystal, in VASP (6 atoms): 130 s on 32 vCPUs (AMD EPYC).", "RPBE relaxations along the path, in VASP, 2 runs (6 atoms): 886 to 1,820 s each on 32 vCPUs (AMD EPYC, Intel Xeon)."]}